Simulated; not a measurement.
{"formula": "NaSmSiO4", "space_group": "Pnma", "property": "refractive index and optical absorption", "method": {"name": "r²SCAN by independent particles, moved to HSE06's gap, without excitons, local fields, phonons or spin–orbit coupling", "program": "our DFT code", "known_error": "We have no test with 4f electrons held in the core, and in our tests on 54 other crystals with direct gaps over 1.2 eV, it missed the refractive index measured below the gap by 3% on average."}, "notes": ["The 4f electrons of Sm are held in the core, so every transition from or to them is missing, and the real crystal can absorb light below these onsets.", "The remaining notes are on the crystal's structure and ground state.", "Sm is calculated as trivalent, with its 4f electrons held in the core, so their moment and levels are left out. Its PAW file is pslibrary's, regenerated with an added f projector that was set by agreement with VASP.", "Sm's empty 4f level may really lie below the conduction band, and narrow the gap.", "The gap in r²SCAN is usually too narrow, unless a real 4f level lies inside it."], "caution": "The crystal's structure or ground state is in some doubt; see the notes after the results.", "structure": {"cell": {"a": 11.357, "b": 6.555, "c": 5.169}, "sites": [["Na", "4a", 0, 0, 0], ["Sm", "4c", 0.2184, 0.25, 0.5051], ["Si", "4c", 0.4025, 0.25, 0.0683], ["O", "4c", 0.0363, 0.25, 0.3217], ["O", "4c", 0.3909, 0.25, 0.7574], ["O", "8d", 0.168, 0.5554, 0.7042]], "relaxed_in": "r²SCAN", "starting_structure": "a guess, made by putting other elements into another crystal's structure, and relaxing or resizing it with learned potentials"}, "values": {"refractive_index_at_long_wavelengths": 1.68, "electronic_permittivity": 2.82, "refractive_index_at_589_nm": 1.7, "refractive_index_at_589_nm_by_polarisation": {"along a": 1.72, "along b": 1.7, "along c": 1.68}, "birefringence_at_long_wavelengths": 0.038, "birefringence_at_589_nm": 0.041, "abbe_number": 57, "onset_of_direct_absorption_at_1_per_μm_eV": 6.48, "onset_above_band_gap_eV": 0.67, "onset_of_direct_absorption_at_10_per_μm_eV": 7.24, "direct_absorption_at_589_nm_per_μm": 0, "efficiency_of_an_ideal_solar_cell_0.5_μm_thick_by_direct_absorption_percent": 0.0}, "ground_state": {"method": "r²SCAN", "program": "our DFT code", "energy_above_hull_meV_per_atom": 0, "magnetic_order_without_4f_moments": "none"}, "notes_on_the_results": {"notes": ["Every transition is moved up by 1.09 eV, which makes the least direct gap 6.00 eV, as in HSE06. The band gap in HSE06 is 5.81 eV, and without phonons nothing is absorbed between the two.", "The transition across r²SCAN's least direct gap, at Γ, is forbidden or nearly so: its Kane energy 2|p|²/m is under 0.01 eV. The first transition at that point whose mean Kane energy is 1 eV or more lies 0.43 eV higher.", "Direct absorption that is under 1 per μm, but can still matter in a thick piece, begins at the least direct gap of 6.00 eV.", "Some polarisation reaches 1 per μm at 6.41 eV, and at 6.94 eV all of them do, a spread of 0.54 eV. By axis, it is first reached at 6.62 eV along a, 6.41 eV along b and 6.94 eV along c.", "Up to 13 eV, the mean ε₂, smoothed by 0.1 eV, has a peak of 3.8 at 10.3 eV.", "The onsets share the error of HSE06's gap. In our tests on crystals other than halides to which it gave 4 to 6 eV, HSE06 missed 14 measured band gaps by 0.4 eV on average, nearly always too narrow, and 28 edges of absorption by as much, either way.", "The remaining notes are on the crystal's structure and ground state.", "Learned potentials relaxed some other structures of this formula and put them higher, and DFT didn't calculate them, so one may still be lower."]}, "run_times": {"this_property": ["Our DFT code, HSE06 single point with band energies (28 atoms, 18 k-points, bands at 6 k-points): 3.7 min on 16 vCPUs (Intel Xeon).", "Our DFT code, r²SCAN single point with independent-particle optics (28 atoms, 48 k-points, 24-point k-mesh for the optics, 199 bands, k·p interpolation between the k-points): 3.1 min on 4 vCPUs (Intel Xeon).", "Our DFT code, r²SCAN single point with independent-particle optics (28 atoms, 48 k-points, 1 k-point for the optics, 73 empty bands): 53 s on 4 vCPUs (Intel Xeon).", "Together these used 76 vCPU-minutes."]}}